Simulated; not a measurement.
{"reaction": "MnCp2 + AlH3 → MnHCp + AlH2Cp", "what": "Exchange of ligands in the gas: Cp on Mn changes places with H on the Al of AlH3.", "abbreviations": {"Cp": "cyclopentadienyl, C5H5"}, "about": "One reaction of two uncharged molecules in the gas. The first is a precursor for atomic layer or chemical vapour deposition, a fragment of one or the product of its earlier exchanges, and the other a co-reactant, etchant, by-product or radical that it may meet. Such reactions run where doses overlap, and are only analogues of those on a surface. The reaction was listed by rule, so the same pair may react faster in another way, and its molecules may never have been made. Each is taken as a monomer, though some, such as BH3 and many of Al's, dimerise. Formulas show which atoms are joined, and no multiple bonds.", "method": {"program": "PySCF 2.15.1, in Gaussian basis sets with density fitting. Elements beyond Kr have scalar-relativistic core potentials, and lighter ones no relativity.", "search": "The learned potential OrbMol-v2 searched each molecule's shapes, conformers and spins. It sought the path from random guesses with the bonds half made, and by drawing the free molecules together, and followed each saddle down on both sides. Isomers of one complex are taken to interconvert freely.", "structures": "The lowest few forms of each molecule and the lowest path's saddles were relaxed in ωB97X-D3(BJ), in def2-TZVP with def2-SVP on C and H. So were that path's intermediates, and the reactants' complex and the deepest one where the potential binds them by over 34 kJ/mol, in one whole spin. That functional also gave the harmonic vibrations (by finite differences), the dipoles, the Mayer bond orders and the Hirshfeld charges, whose free atoms are spherical, spin-restricted Hartree–Fock ones.", "energies": "Single points on those structures in def2-TZVPD, with no counterpoise correction. ωB97M-V is the main method, and each molecule has the spin that is lowest in it. Open shells are unrestricted, and so is a singlet saddle, pair's complex or molecule with a partly filled d shell, where ωB97X-D3(BJ) finds that lower. Those states were tested for stability only in that functional, from which the others start. The d⁰ molecules of Cr, Ru and Os were tested too, unless a doubt says otherwise, but are taken as open shells only where all four functionals prefer that by 8 kJ/mol or more, since exact exchange favours it. Other singlet molecules are restricted and untested. r²SCAN has no exact exchange, and usually puts barriers too low. Spin–orbit coupling is left out, but for the levels of free O, OH and halogen atoms, which are from separate first-order PBE0 runs in our DFT code.", "thermal_terms": "Ideal gases at 1 bar, of rigid rotors with unscaled harmonic vibrations, each in one conformer. The entropy of modes under about 100 cm⁻¹ is damped by Grimme's formula. All the methods share these terms.", "rates": "Transition-state theory from the free reactants over each saddle, with Eckart's tunnelling. That is in series with their meeting, as hard spheres 5 Å across, and with the products' parting, by detailed balance with such a meeting (or for a single product, with its falling apart at kT/h). They're forward rates, in the limit of high pressure, with any complex in a steady state. An error of 10 kJ/mol changes one eightfold at 300 °C. The shared entropies' error can be tenfold too, and isn't in the spread."}, "known_errors": ["Against measurements on small molecules, ωB97M-V missed three of our five marks. Its reaction enthalpies are off by 7 kJ/mol on average (8%) in 27 cases with no transition metal, which passed, and by 20 (24%) in 14 with one, which missed. Its 16 rates of abstraction are off threefold on average, which passed. Its 12 other rates are off twentyfold, and their changes between like cases by 106%, which missed. The worst are its only two of transition metals: Ti(NMe2)4 with NH3 is ten million times too slow, for no known reason, and Fe(CO)4 with H2, which changes spin, 20,000 times too fast. Its 20 activation energies are off by 7 kJ/mol (42%), which missed. In that order CCSD(T), which lacks that Ti case, is off by 6%, 16%, elevenfold, eightfold and 21%. Four more cases have no calculated rate. Nearly all the rates are of silanes and germanes, and none is of Mo, W, Ru, Rh or Ir, nor of an exchange between centres, a silylation, an addition to an oxo or a transfer of O.", "In 47 random cases with a rate, most of them small, a separate search from other random starts gave one over ten times higher in 1 (2%), by 300,000 times, and over ten times lower in 2.", "DFT refines only the potential's lowest saddle for a stage, unless that fails. "], "molecules": {"MnCp2": {"spin": "sextet", "other_spins_over_it_kJ_mol": {"doublet": {"ωB97M-V": 12.3, "PW6B95-D3(BJ)": 16.5, "PBE0-D3(BJ)": 40.4, "r²SCAN-D4": -11.2}}, "reacting_bonds": ["Mn–C 2.39 Å, order 0.28; summed over that group's 5 donor atoms, 1.41"], "charges_e": ["Mn +0.37"], "dipole_D": 0.06, "symmetry_number": 10}, "AlH3": {"spin": "singlet", "reacting_bonds": ["Al–H 1.59 Å, order 0.95"], "charges_e": ["Al +0.49"], "dipole_D": 0.0, "symmetry_number": 6}, "MnHCp": {"spin": "sextet", "reacting_bonds": ["Mn–H 1.66 Å, order 0.98"], "charges_e": ["Mn +0.33"], "dipole_D": 1.48, "symmetry_number": 5}, "AlH2Cp": {"spin": "singlet", "reacting_bonds": ["Al–C 2.23 Å, order 0.35; summed over that group's 5 donor atoms, 1.88"], "charges_e": ["Al +0.40"], "dipole_D": 1.88, "symmetry_number": 1}}, "reaction_enthalpy_at_298_K_kJ_mol": {"ωB97M-V": 30.9, "PW6B95-D3(BJ)": 24.7, "PBE0-D3(BJ)": 19.8, "r²SCAN-D4": 18.7, "range": "12.2 kJ/mol, 52% of their mean size", "signs": "agree"}, "of_which_zero_point_kJ_mol": 3.9, "reaction_entropy_at_298_K_J_mol_K": 18.2, "ωB97M-V_reaction_free_energy_at_1_bar_kJ_mol": {"100 °C": 23.3, "200 °C": 20.1, "300 °C": 16.8, "400 °C": 13.3}, "paths": [{"whole_spin": "sextet", "tries": 80, "path": "The lowest found. A lower one may exist.", "stages": [{"no_barrier": "On the potential the free reactants can fall together into an intermediate with both the old and the new bonds with no barrier. ωB97X-D3(BJ) single points at 22 places on that approach, from -9 to -121 kJ/mol over those molecules in their lowest spins, show none over 4 kJ/mol, though one between two of them wouldn't show, and that functional and basis tend to bind more than ωB97M-V does."}, {"no_barrier": "On the potential the free products can fall together into an intermediate with both the old and the new bonds with no barrier. ωB97X-D3(BJ) single points at 25 places on that approach, from +5 to -152 kJ/mol over those molecules in their lowest spins, show none over 4 kJ/mol, though one between two of them wouldn't show, and that functional and basis tend to bind more than ωB97M-V does."}], "lowest_complexes_found": [{"what": "an intermediate with both the old and the new bonds", "enthalpy_over_the_free_reactants_at_298_K_kJ_mol": {"ωB97M-V": -92.7, "PW6B95-D3(BJ)": -95.5, "PBE0-D3(BJ)": -106.3, "r²SCAN-D4": -109.1, "range": "16.4 kJ/mol, 16% of their mean size", "signs": "agree"}, "entropy_at_298_K_J_mol_K": -138.2, "parting": ["Mn–C 2.40 Å, order 0.27; summed over that group's 5 donor atoms, 0.75", "Al–H 1.66 Å, order 0.55"], "forming": ["Mn–H 1.80 Å, order 0.43", "Al–C 2.13 Å, order 0.54; summed over that group's 5 donor atoms, 0.69"], "other_bonds_between_the_two": ["Mn–Al 3.04 Å, order 0.21"], "charge_on_the_first_reactants_atoms_e": 0.17, "spin_on_them": 4.91}]}], "rates": {"no_saddle": "The methods enter only by the reaction's free energy, so their agreement says nothing of the rate's error.", "°C": [100, 200, 300, 400], "log10_rate_constant_cm3_per_molecule_and_s": {"ωB97M-V": [-12.8, -11.7, -11.0, -10.4], "PW6B95-D3(BJ)": [-11.9, -11.0, -10.4, -10.0], "PBE0-D3(BJ)": [-11.2, -10.5, -10.0, -9.7], "r²SCAN-D4": [-11.1, -10.4, -9.9, -9.7], "range": [1.7, 1.3, 1.1, 0.7]}, "ωB97M-V_log10_chance_per_collision": [-3.4, -2.4, -1.7, -1.2], "ωB97M-V_limited_at_300_°C_by": "the products' parting, so this is only a ceiling, and the need to line up can make the real rate far lower"}, "doubts": ["Some of these results are doubtful; see the notes after them."], "notes_on_the_results": {"doubts": ["MnCp2 is lower as a doublet in r²SCAN-D4 (11 kJ/mol), but every method's values are for the sextet."]}, "run_times": ["search over shapes, conformers and spins, with the learned potential OrbMol-v2, 4 runs (4 to 21 atoms): 13 to 201 s each on 4 vCPUs (AMD EPYC, Intel Xeon).", "ωB97X-D3(BJ) relaxations and vibrations, and single points in four functionals, in PySCF, 2 runs (12 to 21 atoms): 679 to 6,559 s each on 8 vCPUs (AMD EPYC).", "ωB97X-D3(BJ) relaxations and vibrations, and single points in four functionals, in PySCF, 2 runs (4 to 13 atoms): 15 to 369 s each on 4 vCPUs (AMD EPYC, Intel Xeon).", "search for a reaction's path, with the learned potential OrbMol-v2 (25 atoms): 893 s on 16 vCPUs (AMD EPYC).", "ωB97X-D3(BJ) single points along a path, in PySCF, 2 runs (25 atoms): 2,564 to 2,648 s each on 8 vCPUs (AMD EPYC, Intel Xeon).", "ωB97X-D3(BJ) relaxation of a complex, its vibrations, and single points in four functionals, in PySCF (25 atoms): 5,789 s on 8 vCPUs (Intel Xeon)."]}